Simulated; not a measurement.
{"series": "Diffusion of C as an interstitial along interfaces of IrAl (CsCl type)", "what_changes": "the liner or cap", "about": "These values are gathered from the members' own records, and the series may have further members that aren't given here. A pair of members is compared in the methods that have both. The methods disagree on it if two put it in opposite orders, each by more than any stated margin, and it's otherwise too close to tell if one is within that margin. Signs are counted likewise. A percentage is null where the mean size is within the margin. Agreement between methods doesn't show that they're right.", "quantities": [{"quantity": "migration barrier in the easiest direction, in eV", "methods_and_checks": ["r²SCAN forms and saddles in the DFT code, from a learned potential's search, with the other methods as single points on those structures, scaled to their own lattices. They're at 0 K, with one defect in a small periodic cell. Each migration barrier counts from the lowest state in its own cell, so an interface that binds the mover can have a higher one than the crystal and still carry more. A migration barrier leaves out the cost of forming the defect. Antisites weren't sought beside a guest, while one of the host's own defects stands for any small group that was found with that atom less or more. Guests weren't tried inside the liner or cap. This sort missed its lab check, of activation energies along wires' interfaces. Differences between liners or caps were off by 0.39 eV, or 128% of their measured size. Real liners and caps are often amorphous, and ours are crystals."], "members": [{"member": "coincidence interface of IrAl(110) with O-terminated α-quartz SiO2(0001)", "note": "The clean interface already has Ir on sites of the crystal's Al (1.3 to 1.4 Å from the plane). Sites here are named by their atoms in the clean cell. So a guest or vacancy in such an atom's place is really on the other sublattice, and its binding includes that antisite's removal, while the other element in its place restores the crystal's order.", "r²SCAN": 2.32, "PBEsol": 2.27, "RPBE": 2.17}, {"member": "coincidence interface of IrAl(110) with Ta-terminated WC-type TaN(0001)", "r²SCAN": 2.43, "PBEsol": 2.45, "RPBE": 2.28}], "agreement": {"margin": 0.05, "all methods": {"on_each_member's_sign": {"agree": 2, "disagree": 0}, "on_each_pair's_order": {"agree": 1, "disagree": 0}}, "PBEsol against r²SCAN": {"on_each_member's_sign": {"agree": 2, "disagree": 0}, "on_each_pair's_order": {"agree": 1, "disagree": 0}, "mean_difference": -0.015, "mean_absolute_difference_as_percent_of_the_mean_size": 1.5, "mean_absolute_difference_in_changes_between_members_as_percent_of_their_mean_size": 63.6}, "RPBE against r²SCAN": {"on_each_member's_sign": {"agree": 2, "disagree": 0}, "on_each_pair's_order": {"agree": 1, "disagree": 0}, "mean_difference": -0.15, "mean_absolute_difference_as_percent_of_the_mean_size": 6.3, "mean_absolute_difference_in_changes_between_members_as_percent_of_their_mean_size": 0.0}}}, {"quantity": "segregation energy of the lowest state, in eV (negative where it's bound)", "methods_and_checks": ["r²SCAN forms and saddles in the DFT code, from a learned potential's search, with the other methods as single points on those structures, scaled to their own lattices. They're at 0 K, with one defect in a small periodic cell. Each migration barrier counts from the lowest state in its own cell, so an interface that binds the mover can have a higher one than the crystal and still carry more. A migration barrier leaves out the cost of forming the defect. Antisites weren't sought beside a guest, while one of the host's own defects stands for any small group that was found with that atom less or more. Guests weren't tried inside the liner or cap. This sort missed its lab check, of activation energies along wires' interfaces. Differences between liners or caps were off by 0.39 eV, or 128% of their measured size. Real liners and caps are often amorphous, and ours are crystals. The perfect crystal's energy, from which a segregation energy counts, is corrected to a cell of 432 sites, by r²SCAN's change there, in every method. "], "members": [{"member": "coincidence interface of IrAl(110) with O-terminated α-quartz SiO2(0001)", "note": "The clean interface already has Ir on sites of the crystal's Al (1.3 to 1.4 Å from the plane). Sites here are named by their atoms in the clean cell. So a guest or vacancy in such an atom's place is really on the other sublattice, and its binding includes that antisite's removal, while the other element in its place restores the crystal's order.", "r²SCAN": -4.98, "PBEsol": -4.61, "RPBE": -4.34}, {"member": "coincidence interface of IrAl(110) with Ta-terminated WC-type TaN(0001)", "r²SCAN": -4.21, "PBEsol": -4.05, "RPBE": -3.78}], "agreement": {"margin": 0.05, "all methods": {"on_each_member's_sign": {"agree": 2, "disagree": 0}, "on_each_pair's_order": {"agree": 1, "disagree": 0}}, "PBEsol against r²SCAN": {"on_each_member's_sign": {"agree": 2, "disagree": 0}, "on_each_pair's_order": {"agree": 1, "disagree": 0}, "mean_difference": 0.265, "mean_absolute_difference_as_percent_of_the_mean_size": 5.8, "mean_absolute_difference_in_changes_between_members_as_percent_of_their_mean_size": 27.3}, "RPBE against r²SCAN": {"on_each_member's_sign": {"agree": 2, "disagree": 0}, "on_each_pair's_order": {"agree": 1, "disagree": 0}, "mean_difference": 0.535, "mean_absolute_difference_as_percent_of_the_mean_size": 11.6, "mean_absolute_difference_in_changes_between_members_as_percent_of_their_mean_size": 27.3}}}, {"quantity": "migration barrier in the easiest direction less the perfect crystal's, in eV", "methods_and_checks": ["r²SCAN forms and saddles in the DFT code, from a learned potential's search, with the other methods as single points on those structures, scaled to their own lattices. They're at 0 K, with one defect in a small periodic cell. Each migration barrier counts from the lowest state in its own cell, so an interface that binds the mover can have a higher one than the crystal and still carry more. A migration barrier leaves out the cost of forming the defect. Antisites weren't sought beside a guest, while one of the host's own defects stands for any small group that was found with that atom less or more. Guests weren't tried inside the liner or cap. This sort missed its lab check, of activation energies along wires' interfaces. Differences between liners or caps were off by 0.39 eV, or 128% of their measured size. Real liners and caps are often amorphous, and ours are crystals."], "members": [{"member": "coincidence interface of IrAl(110) with O-terminated α-quartz SiO2(0001)", "note": "The clean interface already has Ir on sites of the crystal's Al (1.3 to 1.4 Å from the plane). Sites here are named by their atoms in the clean cell. So a guest or vacancy in such an atom's place is really on the other sublattice, and its binding includes that antisite's removal, while the other element in its place restores the crystal's order.", "r²SCAN": 2.1, "PBEsol": 2.05, "RPBE": 2.02}, {"member": "coincidence interface of IrAl(110) with Ta-terminated WC-type TaN(0001)", "r²SCAN": 2.2, "PBEsol": 2.23, "RPBE": 2.13}], "agreement": {"margin": 0.05, "all methods": {"on_each_member's_sign": {"agree": 2, "disagree": 0}, "on_each_pair's_order": {"agree": 1, "disagree": 0}}, "PBEsol against r²SCAN": {"on_each_member's_sign": {"agree": 2, "disagree": 0}, "on_each_pair's_order": {"agree": 1, "disagree": 0}, "mean_difference": -0.01, "mean_absolute_difference_as_percent_of_the_mean_size": 1.9, "mean_absolute_difference_in_changes_between_members_as_percent_of_their_mean_size": 80.0}, "RPBE against r²SCAN": {"on_each_member's_sign": {"agree": 2, "disagree": 0}, "on_each_pair's_order": {"agree": 1, "disagree": 0}, "mean_difference": -0.075, "mean_absolute_difference_as_percent_of_the_mean_size": 3.5, "mean_absolute_difference_in_changes_between_members_as_percent_of_their_mean_size": 10.0}}}, {"quantity": "activation energy of that mover's dilute flux in the easiest direction less the perfect crystal's, in eV (with the segregation energy counted)", "methods_and_checks": ["r²SCAN forms and saddles in the DFT code, from a learned potential's search, with the other methods as single points on those structures, scaled to their own lattices. They're at 0 K, with one defect in a small periodic cell. Each migration barrier counts from the lowest state in its own cell, so an interface that binds the mover can have a higher one than the crystal and still carry more. A migration barrier leaves out the cost of forming the defect. Antisites weren't sought beside a guest, while one of the host's own defects stands for any small group that was found with that atom less or more. Guests weren't tried inside the liner or cap. This sort missed its lab check, of activation energies along wires' interfaces. Differences between liners or caps were off by 0.39 eV, or 128% of their measured size. Real liners and caps are often amorphous, and ours are crystals. The perfect crystal's energy, from which a segregation energy counts, is corrected to a cell of 432 sites, by r²SCAN's change there, in every method. "], "members": [{"member": "coincidence interface of IrAl(110) with O-terminated α-quartz SiO2(0001)", "note": "The clean interface already has Ir on sites of the crystal's Al (1.3 to 1.4 Å from the plane). Sites here are named by their atoms in the clean cell. So a guest or vacancy in such an atom's place is really on the other sublattice, and its binding includes that antisite's removal, while the other element in its place restores the crystal's order.", "r²SCAN": -2.88, "PBEsol": -2.57, "RPBE": -2.32}, {"member": "coincidence interface of IrAl(110) with Ta-terminated WC-type TaN(0001)", "r²SCAN": -2.01, "PBEsol": -1.81, "RPBE": -1.65}], "agreement": {"margin": 0.05, "all methods": {"on_each_member's_sign": {"agree": 2, "disagree": 0}, "on_each_pair's_order": {"agree": 1, "disagree": 0}}, "PBEsol against r²SCAN": {"on_each_member's_sign": {"agree": 2, "disagree": 0}, "on_each_pair's_order": {"agree": 1, "disagree": 0}, "mean_difference": 0.255, "mean_absolute_difference_as_percent_of_the_mean_size": 10.4, "mean_absolute_difference_in_changes_between_members_as_percent_of_their_mean_size": 12.6}, "RPBE against r²SCAN": {"on_each_member's_sign": {"agree": 2, "disagree": 0}, "on_each_pair's_order": {"agree": 1, "disagree": 0}, "mean_difference": 0.46, "mean_absolute_difference_as_percent_of_the_mean_size": 18.8, "mean_absolute_difference_in_changes_between_members_as_percent_of_their_mean_size": 23.0}}}]}